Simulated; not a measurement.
{"formula": "TeAt3", "space_group": "C2/m", "property": "band gap", "method": {"name": "HSE06, without phonons or spin–orbit coupling, but for the values that name the coupling", "program": "dft", "known_error": "We have no test against measurement on compounds of Po or At, and in our tests on 56 of Tl, Pb or Bi, HSE06 without spin–orbit coupling missed the measured gap by 0.5 eV on average, and was usually too wide."}, "notes": ["HSE06's band edges were sought on its k-mesh, at points where the ground state's bands lie at or near their edges, and where its own levels pointed to a narrower gap. So a place that symmetry doesn't fix is usually taken from those bands, and is only rough.", "The change that spin–orbit coupling makes to the gap is from HSE06 made self-consistent with it.", "In our tests on 16 gaps under 4 eV, HSE06 with the coupling was 0.2 eV narrower than measured on average, and it can be 1 eV narrower in an ionic crystal.", "Coordinates of k are in the reciprocal axes of the conventional cell.", "The remaining notes are on the crystal's structure and ground state.", "Nearly all the compounds of At from which the hull is built are copies of like elements' compounds, so a missing competing phase is likelier than usual.", "Spin–orbit coupling, left out unless a result names it, is strong in At. In our r²SCAN tests it raised four astatides' formation energies by 0.2 eV per At atom, lowered KAtF₄'s by as much, and narrowed the astatides' gaps by up to 0.9 eV.", "The ground state's two gaps alone don't show whether spin–orbit coupling has inverted the bands."], "values": {"band_gap_eV": 1.41, "gap_type": "indirect", "valence_top_at": "zone-boundary point k = (1, 0, −0.5)", "conduction_bottom_at": "near k = (0.33, 0, −0.12)", "least_direct_gap_eV": 1.7, "least_direct_gap_at": "zone-boundary point k = (1, 0, −0.5)", "band_gap_with_spin_orbit_eV": 1.07, "least_direct_gap_with_spin_orbit_eV": 1.27}, "structure": {"cell": {"a": 16.142, "b": 10.073, "c": 4.632, "beta": 99.56}, "sites": [["Te", "4i", 0.0857, 0, 0.1295], ["At", "4i", 0.3111, 0, 0.4806], ["At", "8j", 0.1254, 0.2386, 0.8135]], "relaxed_in": "r²SCAN+rVV10", "starting_structure": "a guess, made by putting other elements into another crystal's structure, with its cell estimated from like compounds, by learned potentials and a fit to DFT's volumes"}, "ground_state": {"method": "r²SCAN+rVV10", "program": "dft", "energy_above_hull_meV_per_atom": 0, "band_gap_eV": 1.01, "band_gap_with_spin_orbit_eV": 0.76, "magnetic_order": "none"}, "notes_on_the_results": {"notes": ["The remaining notes are on the crystal's structure and ground state.", "The crystal's relaxation began in space group Cm with 8 atoms in the primitive cell, and ended within 0.03 Å of the higher symmetry of space group C2/m."]}, "run_times": {"this_property": ["HSE06 single point with band energies, 3 runs (8 atoms): from 60 s (12 k-points, bands at 7 k-points) to 2.3 min (45 k-points, bands at 8 k-points) on 16 vCPUs (Intel Xeon), summing to 4.4 min.", "HSE06+SOC single point with band energies (8 atoms, 36 k-points, bands at 4 k-points): 87 min on 32 vCPUs (Intel Xeon).", "Together these used 48 vCPU-hours."]}}